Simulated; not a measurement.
{"formula": "MgP2", "space_group": "P4_32_12", "property": "effective masses", "method": {"name": "r²SCAN without spin–orbit coupling or phonons, as the bare bands' conductivity masses, averaged over each edge's carriers at 300 K", "program": "The DFT code and BoltzTraP2 26.3.1", "known_error": "In our tests against HSE06 with spin–orbit coupling, r²SCAN's mean masses were 8% off for the electrons of 12 semiconductors and 13% off for the holes of nine, which were mostly too light."}, "notes": ["A carrier's mass is the harmonic mean over directions.", "The distance to the next band is the least at one k-point, among the states within 0.1 eV of the edge.", "Coordinates of k are in the reciprocal axes of the conventional cell.", "The remaining notes are on the crystal's structure and ground state.", "The gap in r²SCAN is typically 20 to 30% too narrow, by our tests."], "structure": {"cell": {"a": 5.31, "c": 19.639}, "sites": [["Mg", "8b", 0.1256, 0.3535, 0.1991], ["P", "8b", 0.0191, 0.0225, 0.6272], ["P", "8b", 0.196, 0.7199, 0.436]], "relaxed_in": "r²SCAN", "starting_structure": "a guess, made by putting other elements into another crystal's structure, and relaxing or resizing it with learned potentials"}, "values": {"electron_mass_mₑ": 0.99, "electron_masses_by_direction_mₑ": {"in the ab plane": 1.1, "along c": 0.85}, "electron_density_of_states_mass_mₑ": 1.5, "effective_density_of_conduction_states_at_300_K_per_cm3": 4.6e+19, "conduction_bottom_at": "Γ", "distance_to_the_next_conduction_band_eV": 0.02, "hole_mass_mₑ": 1.6, "hole_masses_by_direction_mₑ": {"in the ab plane": 1.8, "along c": 1.4}, "hole_density_of_states_mass_mₑ": 3.9, "effective_density_of_valence_states_at_300_K_per_cm3": 1.9e+20, "valence_top_at": "near k = (0.25, 0.25, 0)", "distance_to_the_next_valence_band_eV": 0.0}, "ground_state": {"method": "r²SCAN", "program": "dft", "energy_above_hull_meV_per_atom": 60, "magnetic_order": "none"}, "run_times": {"this_property": ["r²SCAN single point with band energies, 6 runs (24 atoms, 18 k-points): from 10 s (bands at 24 k-points) to 74 s (bands at 320 k-points) on 16 vCPUs (AMD EPYC), summing to 4.5 min.", "r²SCAN single point with band energies (24 atoms, 18 k-points, bands at 1 k-point): 11 s on 4 vCPUs (AMD EPYC).", "BoltzTraP2, band interpolation and Boltzmann transport (24 atoms, 9 bands, 471 irreducible k-points): 9 s on 4 vCPUs (AMD EPYC).", "Together these used 73 vCPU-minutes."]}}